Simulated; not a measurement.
{"material": "P-1 HfZrO₄(001) [baddeleyite (001)] on Pnma LaBO₃(101)", "family": "junctions of semiconductors and insulators", "design": {"substrate": "LaBO3", "film": "HfZrO4", "fit": 1}, "method": "One abrupt interface between two stoichiometric slabs in vacuum, at 0 K, with the film strained to the substrate. Indices are on the axes of each space group's standard setting. Each crystal was relaxed beforehand in r²SCAN+rVV10 in VASP. The learned potential PET-MAD ranked its faces and endings, and with D3 chose the arrangement, and but for magnetic metals and some other magnets set the film's thinning and inner displacements and each slab's far face, which DFT holds as they are. r²SCAN+rVV10 in our DFT code (PAW, 480 eV, dipole correction) relaxed up to 6 Å on each side of the interface, and the same atoms of each slab alone, for up to three pairs of endings. The values are those of the pair with the highest work of separation less the cost of its two cuts, which is the potential's less what the bare slabs gain in DFT. Band edges are those of the unstrained bulk crystals in HSE06, plus any spin–orbit shift from r²SCAN in VASP, lined up by the atoms' potentials in each slab's middle, and followed to the interface along any field there.", "check_against_measurements": {"summary": "The valence offsets were compared with published measurements on 103 pairs, whatever face was measured, and the conduction offsets on 40, many of them derived from measured gaps. They were 0.91 and 0.93 eV off (root mean square). Half of the valence offsets were within 0.38 eV, but 19 missed by over 1 eV, and the worst by 3.9 eV. Sorted afterwards, those with a face that is said to be made neutral by a partly filled plane, or with a warning of a field, did no better than predicting no change, and those with a gap of over 6 eV were about 1.2 eV off. The work and the dipole are unchecked. About a fifth of the library was added after this comparison: most of its magnets, ordered alloys and semimetals, every crystal of over 24 atoms, and those with Pr, Nd or a noble gas.", "properties": {"valence offset": {"bar": "missed, with a mean error in a change of 0.92 eV, against a bar of 0.35 and 1.76 for predicting no change", "least_change_taken_as_resolved": "0.95 eV"}, "conduction offset": {"bar": "missed, with a mean error in a change of 0.70 eV, against a bar of 0.35 and 1.42 for predicting no change", "least_change_taken_as_resolved": "0.95 eV"}}}, "warnings": ["HfZrO₄ is a small ordered cell, which stands for a crystal whose mixed atoms are usually disordered. Its gap and band edges may differ from a random one's by a few tenths of an eV.", "Nothing tests how far the two crystals would react in time, or whether this interface could be grown. Other faces, endings or oxygen contents can give very different values."], "caution": "Some of these results are doubtful; see the notes after them.", "substrate": {"formula": "LaBO3", "space_group": "Pnma", "lattice_lengths_A": [5.806, 5.108, 8.235], "face": "(101)", "cells_in_the_ending": 1, "outer_planes_before_relaxing": "O₂, LaB at 0.4 Å, LaO₂ at 0.9 Å, BO at 1.2 Å", "on_the_relaxed_bare_face": "each element's outermost atom lies at a depth of 0.0 Å for O, 0.3 Å for B and 0.5 Å for La", "hse06_gap_eV": 6.73, "r2scan_rvv10_gap_without_spin_orbit_coupling_eV": 5.33, "spin_orbit_coupling_included": true, "bare_ionisation_energy_eV": 6.79, "bare_electron_affinity_eV": 0.05}, "film": {"formula": "HfZrO4", "space_group": "P-1", "lattice_lengths_A": [5.118, 5.194, 5.295], "face": "(001)", "cells_in_the_ending": 1, "outer_planes_before_relaxing": "O, ZrO at 0.8 Å, HfO at 1.6 Å, O₂ at 2.5 Å (the cut goes through a plane of O₂, and leaves it partly filled, with O)", "on_the_relaxed_bare_face": "each element's outermost atom lies at a depth of 0.0 Å for O, 0.9 Å for Zr and 1.2 Å for Hf", "note": "The lattice lengths are the unstrained crystal's, and the bare levels the strained film's.", "hse06_gap_eV": 5.37, "r2scan_rvv10_gap_without_spin_orbit_coupling_eV": 4.29, "spin_orbit_coupling_included": true, "bare_ionisation_energy_eV": 8.28, "bare_electron_affinity_eV": 2.91}, "fit": "2 cells of HfZrO₄(001) on 1 of LaBO₃(101), with [010] along [010], in 51.5 Å² and 176 atoms; the film is strained by −1.5% and −1.7% in the plane and +1.3% along its normal", "values": {"valence_offset_eV": 0.38, "conduction_offset_eV": -0.99, "work_of_separation_J_per_m2": 1.52, "shortest_distance_across_A": 1.55, "interface_dipole_eV": 1.87, "alignment": "straddling (type I), with the lower conduction edge in HfZrO₄ and the higher valence edge in HfZrO₄"}, "standard_errors": {}, "definitions": {"valence_offset_eV": "The film's valence edge less the substrate's.", "conduction_offset_eV": "The film's conduction edge less the substrate's.", "work_of_separation_J_per_m2": "The energy to part the interface into two relaxed slabs, with the film still strained.", "shortest_distance_across_A": "The shortest distance between an atom of the substrate and one of the film.", "interface_dipole_eV": "How far joining raises the film's levels against the substrate's, from where a common vacuum level puts them."}, "search": ["the learned potential PET-MAD, with D3's dispersion, relaxed 32 placings of 2 pairs of endings, and has a work of separation of 1.57 J/m² for this one", "LaBO₃ ends, before relaxing and in one cell of its face, in O₂, LaB at 0.4 Å, LaO₂ at 0.9 Å, BO at 1.2 Å", "HfZrO₄ ends, before relaxing and in one cell of its face, in O, ZrO at 0.8 Å, HfO at 1.6 Å, O₂ at 2.5 Å (the cut goes through a plane of O₂, and leaves it partly filled, with O)", "HfZrO₄'s indices are on its ordered cell's axes, and its (001) is the (001) face of its parent baddeleyite"], "other_endings": ["in the same DFT with HfZrO₄ ending in O, HfO at 0.8 Å, ZrO at 1.5 Å, O₂ at 2.5 Å (the cut goes through a plane of O₂, and leaves it partly filled, with O), which ranks 0.07 J/m² behind: valence offset +0.29 eV, conduction offset −1.07 eV, dipole +1.88 eV and work of separation 1.48 J/m², with a bare ionisation energy of 8.37 eV for HfZrO₄ and O–B nearest across (its joined cell's furthest atom, of O, moved 1.23 Å; less sure, for a rearranged joined cell)"], "bonding": "shortest distance across 1.55 Å (O–B, the film's atom first); contacts within 1.17 times their covalent radii and 0.7 Å of both atoms' shortest: O–B 1.9 per nm² at 1.55 Å, Zr–O 5.8 per nm² at 2.19–2.28 Å, Hf–O 1.9 per nm² at 2.29 Å, O–La 5.8 per nm² at 2.43–2.90 Å, Zr–B 1.9 per nm² at 2.86 Å", "structure": {"cell_A": [[5.108, 0.0, 0.0], [0.0, 10.076, 0.0], [0.0, 0.0, 53.76]], "symbols": "O O La B O O La O B O O B O La O O B La O O O O La B O O La O B O O B O La O O B La O O O O La B O O La O B O O B O La O O B La O O O O La B O O La O B O O B O La O O B La O O O O Zr Hf O O O O Hf Zr O O O O Zr Hf O O O O Hf Zr O O O O Zr Hf O O O O Hf Zr O O O O Zr Hf O O O O Hf Zr O O O O Zr Hf O O O O Hf Zr O O O O Zr Hf O O O O Hf Zr O O O O Zr Hf O O O O Hf Zr O O O O Zr Hf O O O O Hf Zr O O", "substrate_atoms": 80, "positions_from_the_learned_potential_A": [[5.05, 9.9, 6.98], [2.61, 9.91, 6.99], [1.27, 1.94, 7.45], [3.83, 0.33, 7.32], [0.1, 4.09, 7.79], [2.45, 4.07, 7.81], [1.28, 8.26, 8.1], [3.84, 1.51, 8.08], [1.27, 4.73, 8.04], [3.83, 7.54, 8.65], [1.28, 5.94, 8.72], [3.83, 8.57, 9.55], [1.28, 1.77, 9.74], [3.83, 5.21, 9.48], [5.02, 9.14, 9.96], [2.65, 9.14, 9.96], [1.28, 2.99, 10.41], [3.83, 1.37, 10.5], [0.09, 3.54, 10.8], [2.46, 3.53, 10.82], [5.02, 6.49, 11.63], [2.64, 6.49, 11.63], [1.28, 8.62, 11.99], [3.83, 7.04, 12.06], [0.09, 0.85, 12.47], [2.46, 0.85, 12.47], [1.28, 4.75, 12.77], [3.83, 8.2, 12.78], [1.28, 1.44, 12.86], [3.83, 4.14, 13.47], [1.28, 2.51, 13.71], [3.83, 5.21, 14.33], [1.28, 8.52, 14.4], [3.83, 1.9, 14.41], [5.02, 5.8, 14.71], [2.64, 5.8, 14.71], [1.28, 9.69, 15.12], [3.83, 8.07, 15.21], [0.09, 0.17, 15.54], [2.46, 0.17, 15.54], [5.02, 3.14, 16.38], [2.64, 3.14, 16.38], [1.28, 5.31, 16.72], [3.83, 3.69, 16.8], [0.09, 7.59, 17.22], [2.46, 7.59, 17.22], [1.28, 1.41, 17.52], [3.83, 4.86, 17.52], [1.28, 8.17, 17.6], [3.83, 0.8, 18.21], [1.28, 9.24, 18.46], [3.83, 1.87, 19.07], [1.28, 5.18, 19.15], [3.83, 8.63, 19.15], [5.02, 2.45, 19.45], [2.64, 2.45, 19.45], [1.29, 6.34, 19.86], [3.85, 4.72, 20.02], [0.12, 6.92, 20.27], [2.48, 6.88, 20.29], [5.01, 9.88, 21.03], [2.64, 9.82, 21.22], [1.25, 2.05, 21.49], [3.84, 0.36, 21.45], [0.17, 4.32, 21.96], [2.54, 4.24, 22.11], [1.23, 8.1, 22.23], [3.84, 1.59, 22.06], [1.34, 4.85, 22.44], [3.94, 7.5, 22.77], [1.33, 5.93, 23.28], [3.99, 8.19, 23.96], [1.18, 1.82, 23.87], [3.93, 5.43, 24.07], [4.91, 9.2, 24.1], [3.17, 7.78, 24.97], [0.99, 2.52, 25.1], [3.66, 1.13, 24.4], [0.09, 3.68, 25.02], [2.31, 2.56, 25.83], [2.55, 5.04, 46.78], [5.07, 7.3, 46.48], [3.84, 3.81, 45.88], [1.33, 6.15, 45.59], [2.54, 2.62, 45.06], [0.23, 4.6, 44.68], [2.81, 5.01, 44.18], [0.54, 6.93, 43.68], [1.68, 3.54, 43.25], [4.23, 5.76, 42.86], [3.08, 2.35, 42.46], [0.21, 4.18, 41.9], [2.68, 4.68, 41.58], [4.88, 6.47, 40.9], [3.8, 3.14, 40.6], [1.26, 5.3, 40.17], [2.31, 7.01, 39.87], [0.15, 3.76, 39.18], [2.77, 4.27, 38.95], [0.61, 6.05, 38.26], [1.66, 2.72, 37.96], [4.23, 4.89, 37.53], [3.15, 6.6, 37.24], [0.22, 3.34, 36.54], [2.68, 3.84, 36.31], [4.87, 5.62, 35.6], [3.79, 7.33, 35.31], [1.25, 4.45, 34.88], [2.3, 6.16, 34.58], [0.14, 2.91, 33.89], [2.76, 3.42, 33.66], [0.6, 5.2, 32.97], [1.65, 6.91, 32.67], [4.22, 4.04, 32.24], [3.14, 5.75, 31.95], [0.22, 2.49, 31.26], [2.68, 3.0, 31.01], [4.91, 4.81, 30.36], [3.79, 6.47, 29.99], [1.24, 3.62, 29.62], [2.36, 5.29, 29.19], [0.12, 7.14, 28.61], [2.76, 2.6, 28.39], [0.45, 4.46, 27.75], [1.56, 6.06, 27.29], [4.1, 3.38, 26.97], [3.09, 5.11, 26.37], [0.33, 6.89, 25.98], [2.55, 0.0, 46.78], [5.07, 2.27, 46.48], [3.84, 8.85, 45.88], [1.33, 1.12, 45.59], [2.54, 7.66, 45.06], [0.23, 9.64, 44.68], [2.81, 10.05, 44.18], [0.54, 1.89, 43.68], [1.68, 8.58, 43.25], [4.23, 0.72, 42.86], [3.08, 7.39, 42.46], [0.21, 9.22, 41.9], [2.68, 9.71, 41.58], [4.88, 1.43, 40.9], [3.8, 8.17, 40.6], [1.26, 0.26, 40.17], [2.31, 1.97, 39.87], [0.15, 8.8, 39.18], [2.77, 9.3, 38.95], [0.61, 1.01, 38.26], [1.66, 7.76, 37.96], [4.23, 9.93, 37.53], [3.15, 1.56, 37.24], [0.22, 8.37, 36.54], [2.68, 8.88, 36.31], [4.87, 0.58, 35.6], [3.79, 2.29, 35.31], [1.25, 9.49, 34.88], [2.3, 1.13, 34.58], [0.14, 7.95, 33.89], [2.76, 8.45, 33.66], [0.6, 0.16, 32.97], [1.65, 1.87, 32.67], [4.22, 9.08, 32.24], [3.14, 0.71, 31.95], [0.22, 7.53, 31.24], [2.68, 8.04, 30.94], [4.92, 9.84, 30.33], [3.81, 1.45, 30.02], [1.21, 8.65, 29.55], [2.37, 0.23, 29.21], [0.15, 2.12, 28.65], [2.71, 7.63, 28.14], [0.49, 9.46, 27.66], [1.66, 1.03, 27.4], [4.19, 8.28, 26.84], [3.06, 10.05, 26.43], [0.13, 1.7, 26.1]], "relaxed_positions_A": [[5.05, 9.9, 6.98], [2.61, 9.91, 6.99], [1.27, 1.94, 7.45], [3.83, 0.33, 7.32], [0.1, 4.09, 7.79], [2.45, 4.07, 7.81], [1.28, 8.26, 8.1], [3.84, 1.51, 8.08], [1.27, 4.73, 8.04], [3.83, 7.54, 8.65], [1.28, 5.94, 8.72], [3.83, 8.57, 9.55], [1.28, 1.77, 9.74], [3.83, 5.21, 9.48], [5.02, 9.14, 9.96], [2.65, 9.14, 9.96], [1.28, 2.99, 10.41], [3.83, 1.37, 10.5], [0.09, 3.54, 10.8], [2.46, 3.53, 10.82], [5.02, 6.49, 11.63], [2.64, 6.49, 11.63], [1.28, 8.62, 11.99], [3.83, 7.04, 12.06], [0.09, 0.85, 12.47], [2.46, 0.85, 12.47], [1.28, 4.75, 12.77], [3.83, 8.2, 12.78], [1.28, 1.44, 12.86], [3.83, 4.14, 13.47], [1.28, 2.51, 13.71], [3.83, 5.21, 14.33], [1.28, 8.52, 14.4], [3.83, 1.9, 14.41], [5.02, 5.8, 14.71], [2.64, 5.8, 14.71], [1.28, 9.69, 15.12], [3.83, 8.07, 15.21], [0.09, 0.17, 15.54], [2.46, 0.17, 15.54], [5.02, 3.14, 16.38], [2.64, 3.14, 16.38], [1.28, 5.31, 16.72], [3.83, 3.69, 16.8], [0.09, 7.59, 17.22], [2.46, 7.59, 17.22], [1.28, 1.41, 17.52], [3.83, 4.86, 17.52], [1.28, 8.17, 17.6], [3.83, 0.8, 18.21], [1.28, 9.24, 18.46], [3.83, 1.87, 19.07], [1.28, 5.18, 19.15], [3.83, 8.63, 19.15], [5.02, 2.45, 19.45], [2.64, 2.45, 19.45], [1.29, 6.34, 19.86], [3.84, 4.72, 20.0], [0.11, 6.91, 20.28], [2.47, 6.88, 20.29], [5.0, 9.86, 21.04], [2.63, 9.82, 21.28], [1.25, 2.03, 21.48], [3.84, 0.35, 21.48], [0.15, 4.3, 21.96], [2.53, 4.23, 22.12], [1.22, 8.07, 22.23], [3.85, 1.59, 22.07], [1.33, 4.82, 22.44], [3.91, 7.51, 22.78], [1.3, 5.91, 23.28], [3.97, 8.18, 23.98], [1.2, 1.8, 23.87], [3.91, 5.4, 24.04], [4.89, 9.18, 24.14], [3.15, 7.75, 24.99], [1.0, 2.51, 25.11], [3.69, 1.14, 24.4], [0.08, 3.66, 25.01], [2.33, 2.58, 25.83], [2.56, 5.04, 46.78], [5.08, 7.31, 46.48], [3.85, 3.82, 45.88], [1.35, 6.16, 45.59], [2.55, 2.63, 45.06], [0.24, 4.6, 44.68], [2.83, 5.02, 44.18], [0.55, 6.94, 43.67], [1.7, 3.55, 43.25], [4.25, 5.76, 42.86], [3.1, 2.35, 42.46], [0.23, 4.19, 41.9], [2.7, 4.68, 41.58], [4.9, 6.47, 40.9], [3.82, 3.14, 40.6], [1.27, 5.31, 40.17], [2.33, 7.02, 39.87], [0.17, 3.77, 39.18], [2.79, 4.27, 38.95], [0.63, 6.06, 38.26], [1.68, 2.73, 37.96], [4.24, 4.9, 37.53], [3.17, 6.6, 37.24], [0.24, 3.34, 36.54], [2.7, 3.85, 36.3], [4.89, 5.63, 35.6], [3.81, 7.33, 35.31], [1.26, 4.46, 34.88], [2.32, 6.17, 34.58], [0.16, 2.92, 33.89], [2.77, 3.42, 33.66], [0.62, 5.21, 32.97], [1.67, 6.92, 32.67], [4.23, 4.05, 32.24], [3.16, 5.76, 31.94], [0.24, 2.5, 31.26], [2.7, 3.01, 31.02], [4.92, 4.82, 30.36], [3.8, 6.48, 29.99], [1.25, 3.63, 29.62], [2.38, 5.3, 29.2], [0.13, 7.14, 28.62], [2.78, 2.61, 28.4], [0.48, 4.47, 27.75], [1.58, 6.07, 27.29], [4.12, 3.39, 26.97], [3.11, 5.11, 26.38], [0.35, 6.89, 25.99], [2.56, 0.01, 46.78], [5.08, 2.27, 46.48], [3.85, 8.85, 45.88], [1.35, 1.12, 45.59], [2.55, 7.66, 45.06], [0.24, 9.64, 44.68], [2.83, 10.05, 44.18], [0.55, 1.9, 43.67], [1.7, 8.59, 43.25], [4.25, 0.72, 42.86], [3.1, 7.39, 42.46], [0.23, 9.22, 41.9], [2.7, 9.72, 41.58], [4.9, 1.44, 40.9], [3.82, 8.18, 40.6], [1.27, 0.27, 40.17], [2.33, 1.98, 39.87], [0.17, 8.81, 39.18], [2.79, 9.31, 38.95], [0.63, 1.02, 38.26], [1.68, 7.77, 37.96], [4.24, 9.94, 37.53], [3.17, 1.57, 37.24], [0.24, 8.38, 36.54], [2.7, 8.89, 36.3], [4.89, 0.59, 35.6], [3.81, 2.29, 35.31], [1.26, 9.5, 34.88], [2.32, 1.13, 34.58], [0.16, 7.96, 33.89], [2.77, 8.46, 33.66], [0.62, 0.17, 32.97], [1.67, 1.88, 32.67], [4.23, 9.09, 32.24], [3.16, 0.72, 31.94], [0.24, 7.53, 31.25], [2.7, 8.04, 30.94], [4.93, 9.85, 30.33], [3.82, 1.45, 30.01], [1.23, 8.66, 29.55], [2.38, 0.24, 29.22], [0.17, 2.13, 28.66], [2.73, 7.64, 28.15], [0.5, 9.48, 27.66], [1.68, 1.04, 27.4], [4.21, 8.29, 26.83], [3.07, 10.05, 26.43], [0.15, 1.7, 26.11]], "largest_force_eV_per_A": 0.056}, "notes_on_the_results": {"warnings": ["HfZrO₄'s bare levels, and so the dipole, are those of its partly filled plane, and may be far from a real surface's. So may the line-up, where the crystals hardly bond.", "The joined cell has rearranged, moving an atom of O in LaBO₃ by 1.7 Å, and another search could end elsewhere."]}, "run_times": ["structure search with the learned potential PET-MAD and D3 (176 atoms): 647 s on 16 vCPUs (Intel Xeon).", "r²SCAN+rVV10 potentials and edges of a bulk crystal in our DFT code, 2 runs (12 to 20 atoms): 6 to 9 s each on 16 vCPUs (AMD EPYC).", "HSE06 band edges of a bulk crystal in our DFT code, 2 runs (12 to 20 atoms): 9 to 14 s each on 16 vCPUs (AMD EPYC).", "r²SCAN+rVV10 relaxation of a slab in our DFT code, 5 runs (80 to 176 atoms): 64 to 725 s each on 16 vCPUs (AMD EPYC, Intel Xeon).", "r²SCAN+rVV10 single point of a slab in our DFT code, 5 runs (80 to 176 atoms): 23 to 136 s each on 16 vCPUs (AMD EPYC, Intel Xeon)."]}